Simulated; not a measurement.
{"formula": "La5ZnSn3", "space_group": "P6_3/mcm", "property": "magnetic ordering temperature, exchange couplings and magnons", "method": {"name": "r²SCAN linear response, with a classical Monte Carlo", "program": "The DFT code and UppASD 6.0.2"}, "notes": ["The spins are turned slightly, with all the electrons free to relax, and the energy is mapped on E = −Σ J e·e over pairs of unit vectors, so a positive J favours parallel spins.", "The Curie–Weiss temperature is much rougher than an ordering temperature, and can have the wrong sign where couplings compete.", "A coupling's neighbours are the number of such pairs that an atom of its first site has, on average.", "An element's sites are numbered as they come in the structure.", "The values leave out spin–orbit coupling.", "The remaining notes are on the crystal's structure and ground state.", "r²SCAN can give a metal moments that are too large, or that the real one lacks, and can choose the wrong order."], "caution": "Some of these results are doubtful; see the notes after them.", "structure": {"cell": {"a": 9.753, "c": 6.897}, "sites": [["La", "4d", "1/3", "2/3", 0], ["La", "6g", 0.2753, 0, 0.25], ["Zn", "2b", 0, 0, 0], ["Sn", "6g", 0.6258, 0, 0.25]], "relaxed_in": "r²SCAN", "starting_structure": "a guess, made by putting other elements into another crystal's structure, and relaxing or resizing it with learned potentials"}, "values": {"curie_temperature_K": 281, "mean_field_temperature_K": 528, "curie_weiss_temperature_K": 528, "model_keeps_the_order": true, "magnon_bandwidth_meV": 492, "mean_spins_with_what_they_induce_μB": {"La1": 1.23}, "chief_couplings": [{"pair": "La1–La1", "distance_Å": 3.45, "neighbours": 2, "J_meV": 51.6}, {"pair": "La1–La1", "distance_Å": 5.63, "neighbours": 3, "J_meV": 16.1}, {"pair": "La1–La1", "distance_Å": 6.6, "neighbours": 6, "J_meV": -1.6}, {"pair": "La1–La1", "distance_Å": 8.9, "neighbours": 6, "J_meV": -2.2}, {"pair": "La1–La1", "distance_Å": 10.34, "neighbours": 2, "J_meV": 2.7}, {"pair": "La1–La1", "distance_Å": 10.34, "neighbours": 12, "J_meV": 0.7}]}, "ground_state": {"method": "r²SCAN", "program": "dft", "energy_above_hull_meV_per_atom": 38, "magnetic_order": "ferromagnetic"}, "notes_on_the_results": {"notes": ["No d or f shell in it has a moment of over 0.25 μB, so the model takes the atoms with the largest moments for its spins. Such moments needn't act as rigid spins, so its temperatures may be far off.", "In this calculation it is a metal. The moments on La2 (0.32 μB) and Zn (0.11 μB) count as induced, and not as spins. Induced moments are by Hirshfeld's partitioning.", "All of one atom's couplings add up to: La1 +137 meV. The model fades them out between 12 and 24 Å, and each sum is of the faded ones, though the chief couplings are given whole.", "In the model this order is stable against every small turn, so no spiral, canting or other order lies lower.", "The magnons are from linear spin-wave theory without anisotropy, and the stiffness D of ħω = Dq² is 474 meV Å², the geometric mean of three principal values that run from 290 to 600. That is an exchange stiffness A of 1.6 pJ/m. But the long waves depend too much on distant couplings for that to be given as a value. The higher magnons would be broadened by the electrons' spin flips.", "The response is on a k-mesh of 175 points, with a smearing of 0.1 eV.", "A metal's distant couplings converge slowly. In our test on 142 metals of up to 16 atoms, by the force theorem, a k-mesh 1.5 times as fine, with the couplings faded out by 36 Å, changed the mean-field temperature by a median 1%. It changed those stiffnesses and magnon speeds that we would give as values by a median 3%, and one in ten by over 14%, and it reversed the order's stability against small turns in 9 of the metals."]}, "run_times": {"this_property": ["r²SCAN single point (18 atoms, 36 k-points, spin-polarised, light settings): 58 s on 4 vCPUs (Intel Xeon).", "r²SCAN single point with exchange couplings (18 atoms, 175 k-points, spin-polarised): 13 min on 16 vCPUs (Intel Xeon).", "UppASD, classical Heisenberg Monte Carlo temperature scan with the model's ground state and spin waves (4 spins and 798 couplings per cell, supercells of some thousands of spins): 4.2 min on 2 vCPUs (Intel Xeon).", "Together these used 3.6 vCPU-hours."]}}